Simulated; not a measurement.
{"property": "nucleation of a metal on a surface: a small cluster, flat against heaped", "metal": "Ag", "atoms": 6, "substrate": "bare MgO(100)", "series": ["Ag clusters on bare MgO(100), by the number of atoms", "Clusters of 6 atoms on bare MgO(100), by the metal", "Clusters of 6 Ag atoms, by the substrate"], "slab": "The slab was cut from the bulk crystal, with 3 planes, of which the lowest is held. Its back is bare and relaxed. Its cell has 96 atoms.", "method": "Plane-wave PAW DFT, with a dipole correction, a 2×2 k-mesh shifted off Γ and 0.03 eV of Gaussian smearing, from which the energies are extrapolated to none. r²SCAN+rVV10 (cutoff 570 eV) chose the structures. PBEsol (510 eV) and rev-vdW-DF2 (510 eV) relaxed those again wherever they give a value, with no wider search. All are on r²SCAN+rVV10's lattice. HSE06+D3(BJ) (510 eV) gives single points on r²SCAN+rVV10's structures. In the DFT code each final energy had a search for lower electronic states with collinear spins, which doesn't try every magnetic order. There is no spin–orbit, zero-point or thermal term, and no vibrations were calculated. The free atom is in each method's lowest state, which needn't be the real atom's.", "search": "The learned potentials PET-MAD-S v1.6.0 and PET-OMat-S v1.0.0 (with D3) and a third one relaxed 490 random, grown and altered starts, and any that split or came within 4.3 Å of its periodic image was dropped. r²SCAN+rVV10 at 450 eV on a 1×1 k-mesh shifted off Γ began to relax 21 of their low structures, and went on with 8, of which 4 had the full settings. A potential also chose some of the relaxations' steps, but every structure here ends on DFT's own forces (at most 0.06 eV/Å, or 0.08 in the other relaxed methods).", "definitions": "A cluster is heaped if an atom sits on top of others, or stands over 1.2 Å above one and clearly further from the slab, so an upright one counts. Any other is called flat, and can be tilted, puckered or even three-dimensional. Either may be a saddle. One under which a bond of the slab has parted counts apart, as reacted. Reactions, alloying and defects weren't searched for. But for their difference, the energies are of the lower of flat and heaped, and a positive binding is a gain.", "known_errors": "This method missed our own marks against measurements. In r²SCAN+rVV10, dimers' binding on metals had a median error of 47% (0.09 eV; always guessing the measured median gives 34%), too strong in 6 of 14, with the right sign in 10 of 11 changes over 0.1 eV. Lone atoms' binding, nearly all on metals, had a median error of 26% (0.53 eV; always guessing the measured median gives 15%), too strong in 21 of 26, with the right sign in 48 of 62 changes over 0.1 eV. Whether the flat cluster of six is the lower gave the observed wetting in 50 of 59 pairs, and wrongly said 'wets' in 9 and 'does not wet' in 0, while guessing that metals alone are wetted gets 50. No nitride, silica or passivated face was among these. A search of twice the effort from another seed, on 25 random pairs of this sort, ended over 0.1 eV lower for 8 of 129 structures and as much higher for 1 (by at most 1.2 eV, or 11% of that one's binding against free atoms). It found 6 forms that the first hadn't, and missed 3. With a denser mesh (and a metal one layer thicker) or a wider sheet, the binding per atom of 12 clusters of four against free atoms moved by at most 0.09 eV (2%). Heaped less flat moved by at most 0.11 eV (10% of its mean size), but for one case whose new search missed the lowest heap, by 2.0 eV.", "energies_eV": {"heaped less flat, for the whole cluster (positive if flat is lower)": {"r²SCAN+rVV10": 0.04, "PBEsol": 0.01, "rev-vdW-DF2": 0.07, "HSE06+D3(BJ)": 0.13}, "binding per atom, against lone adatoms": {"r²SCAN+rVV10": 1.21, "PBEsol": 1.29, "rev-vdW-DF2": 1.16, "HSE06+D3(BJ)": 1.15}, "binding of the last atom, against a lone adatom": {"r²SCAN+rVV10": 1.99, "PBEsol": 2.01, "rev-vdW-DF2": 1.91}, "energy per atom over the bulk metal": {"r²SCAN+rVV10": 1.21, "PBEsol": 1.17, "rev-vdW-DF2": 1.04}, "binding per atom, against free atoms": {"r²SCAN+rVV10": 1.96, "PBEsol": 1.91, "rev-vdW-DF2": 1.73, "HSE06+D3(BJ)": 1.86}, "binding against two clusters, of 4 and 2 atoms": {"r²SCAN+rVV10": 2.0, "PBEsol": 1.74, "rev-vdW-DF2": 1.56, "HSE06+D3(BJ)": 1.85}, "binding against two clusters, of 3 and 3 atoms": {"r²SCAN+rVV10": 2.66, "PBEsol": 2.58, "rev-vdW-DF2": 2.45}}, "agreement_on_the_sign": {"heaped less flat, for the whole cluster (positive if flat is lower)": "too close to tell, as a value is within 0.05 eV of zero", "binding per atom, against lone adatoms": "all 4 methods agree"}, "structures_in_r²SCAN+rVV10": {"surface_cell_ang": [[11.87, 0.0], [0.0, 11.87]], "flat": {"shape": "planar", "raised_atoms": 0, "distances_between_neighbours_ang": [2.67, 2.67, 2.68, 2.68, 2.69, 2.69, 2.74, 2.75, 2.75], "each_atom's_nearest_in_the_slab_ang": ["Mg 3.33", "O 2.74", "Mg 3.32", "O 2.53, Mg 2.89", "O 2.53, Mg 2.89", "O 2.54"], "heights_over_the_clean_slab's_highest_atom_but_H_ang": [3.02, 2.67, 3.01, 2.46, 2.45, 2.44], "largest_move_of_a_slab_atom_but_H_ang": 0.07, "bader_charge_e": -0.31, "atoms'_Hirshfeld_moments_muB": [0.0, 0.0, 0.0, 0.0, 0.0, 0.0], "moment_of_the_cell_muB": 0.0, "highest_filled_and_lowest_empty_level_on_the_mesh_from_the_vacuum_eV": [-4.9, -2.95], "binding_within_the_cluster_lifted_off_and_frozen_eV": 9.37, "binding_of_that_frozen_cluster_to_the_slab_eV": 2.4, "distance_to_its_periodic_image_ang": 6.5, "atoms_from_its_middle_ang": ["Ag 0.78 1.37 0.34", "Ag -1.58 0.00 -0.01", "Ag 0.78 -1.37 0.34", "Ag -1.50 -2.66 -0.22", "Ag -1.51 2.66 -0.22", "Ag 3.02 0.00 -0.23"], "nearest_slab_atoms_ang": ["O -2.11 2.99 -2.66", "O -2.11 -2.99 -2.66", "O 3.86 0.00 -2.63", "O -2.11 0.00 -2.70", "Mg -0.58 1.47 -2.69", "Mg -0.58 -1.47 -2.69", "Mg 2.34 1.50 -2.70", "Mg 2.34 -1.50 -2.70", "Mg -0.59 4.46 -2.72", "Mg -0.59 -4.47 -2.72", "O 0.87 0.00 -2.75"]}, "heaped": {"shape": "three-dimensional", "raised_atoms": 1, "distances_between_neighbours_ang": [2.64, 2.64, 2.69, 2.69, 2.72, 2.77, 2.77, 2.78, 2.78, 2.81], "each_atom's_nearest_in_the_slab_ang": ["O 2.93, Mg 2.97, Mg 3.19, O 3.25", "O 2.93, Mg 2.97, Mg 3.19, O 3.25", "O 2.45", "O 2.69, Mg 2.93", "O 2.45", "Mg 3.99"], "heights_over_the_clean_slab's_highest_atom_but_H_ang": [2.66, 2.66, 2.39, 2.61, 2.39, 3.81], "largest_move_of_a_slab_atom_but_H_ang": 0.08, "bader_charge_e": -0.32, "atoms'_Hirshfeld_moments_muB": [0.0, 0.0, 0.0, 0.0, 0.0, 0.0], "moment_of_the_cell_muB": 0.0, "highest_filled_and_lowest_empty_level_on_the_mesh_from_the_vacuum_eV": [-4.68, -2.89], "binding_within_the_cluster_lifted_off_and_frozen_eV": 9.27, "binding_of_that_frozen_cluster_to_the_slab_eV": 2.46, "distance_to_its_periodic_image_ang": 7.5, "atoms_from_its_middle_ang": ["Ag 0.39 -2.38 -0.09", "Ag 2.38 -0.39 -0.09", "Ag 1.00 2.00 -0.36", "Ag -1.75 1.75 -0.15", "Ag -2.00 -1.00 -0.36", "Ag -0.02 0.02 1.06"], "nearest_slab_atoms_ang": ["O -2.35 -0.67 -2.76", "O 0.66 2.34 -2.76", "O -2.32 2.32 -2.71", "O 3.62 -0.65 -2.73", "O 0.65 -3.63 -2.73", "Mg -0.83 -2.15 -2.79", "Mg 2.15 0.82 -2.79", "Mg -0.81 0.81 -2.77", "Mg 2.13 -2.13 -2.76", "O 0.64 -0.65 -2.83", "Mg 2.16 3.82 -2.80", "Mg -3.82 -2.16 -2.80"]}}, "states_in_HSE06+D3(BJ)": {"flat": {"moment_of_the_cell_muB": 0.0, "highest_filled_and_lowest_empty_level_on_the_mesh_from_the_vacuum_eV": [-4.95, -2.64]}, "heaped": {"moment_of_the_cell_muB": 0.0, "highest_filled_and_lowest_empty_level_on_the_mesh_from_the_vacuum_eV": [-4.71, -2.59]}, "clean slab": {"band_edges_from_the_vacuum_on_a_2x2_mesh_through_Gamma_eV": [-6.11, -1.22]}, "D3's_part_of_heaped_less_flat_which_can_jump_with_coordination_eV": 0.01}, "lone_adatom": {"binding_against_the_free_atom_eV": {"r²SCAN+rVV10": 0.75, "PBEsol": 0.63, "rev-vdW-DF2": 0.57, "HSE06+D3(BJ)": 0.71}, "in_r²SCAN+rVV10": {"each_atom's_nearest_in_the_slab_ang": ["O 2.31"], "heights_over_the_clean_slab's_highest_atom_but_H_ang": [2.32], "largest_move_of_a_slab_atom_but_H_ang": 0.03, "bader_charge_e": -0.14, "atoms'_Hirshfeld_moments_muB": [0.7], "moment_of_the_cell_muB": 1.0, "highest_filled_and_lowest_empty_level_on_the_mesh_from_the_vacuum_eV": [-4.2, -3.01]}}, "free_atom's_unpaired_electrons": {"r²SCAN+rVV10": 1.0, "PBEsol": 1.0, "rev-vdW-DF2": 1.0, "HSE06+D3(BJ)": 1.0}, "bulk_metal_cohesive_energy_eV": {"r²SCAN+rVV10": 3.17, "PBEsol": 3.09, "rev-vdW-DF2": 2.77}, "clean_slab_in_r²SCAN+rVV10": {"band_edges_from_the_vacuum_on_a_2x2_mesh_through_Gamma_eV": [-5.46, -1.36]}, "other_runs": "Those of the lone adatom, the clean slab and the other references are in this pair's record of two atoms, and each smaller cluster's in its own.", "run_times": ["relaxations with a learned potential, and not DFT, 5 runs (102 atoms): 1 to 21 s each on one shared H100.", "search for a cluster's structures on the learned potential PET-MAD-S v1.6.0 (102 atoms): 529 s on 8 vCPUs (AMD EPYC).", "search for a cluster's structures on the learned potential PET-OMat-S v1.0.0 (102 atoms): 253 s on 8 vCPUs (AMD EPYC).", "r²SCAN+rVV10 points of a first look at a cluster, in the DFT code, 9 runs (102 atoms): 82 to 108 s each on 8 vCPUs (AMD EPYC).", "r²SCAN+rVV10 points of a first look at a cluster (first steps chosen on PET-MAD-S v1.6.0, corrected to them), in the DFT code, 6 runs (102 atoms): 97 to 249 s each on 8 vCPUs (AMD EPYC).", "r²SCAN+rVV10 points of a first look at a cluster (first steps chosen on PET-OMat-S v1.0.0, corrected to them), in the DFT code, 6 runs (102 atoms): 94 to 104 s each on 8 vCPUs (AMD EPYC).", "r²SCAN+rVV10 points that relax a cluster, in the DFT code, 3 runs (102 atoms): 22 to 44 s each on 8 vCPUs (AMD EPYC).", "r²SCAN+rVV10 points that relax a cluster (first steps chosen on PET-OMat-S v1.0.0, corrected to them), in the DFT code, 3 runs (102 atoms): 45 to 74 s each on 8 vCPUs (AMD EPYC).", "r²SCAN+rVV10 points that relax a cluster, with the search for lower states (first steps chosen on PET-OMat-S v1.0.0, corrected to them), in the DFT code, 2 runs (102 atoms): 204 to 311 s each on 16 vCPUs (AMD EPYC).", "r²SCAN+rVV10 points that relax a cluster, with the search for lower states, in the DFT code (102 atoms): 271 s on 16 vCPUs (AMD EPYC).", "r²SCAN+rVV10 points that relax a cluster, with the search for lower states (first steps chosen on PET-MAD-S v1.6.0, corrected to them), in the DFT code (102 atoms): 259 s on 16 vCPUs (AMD EPYC).", "PBEsol points that relax a cluster, with the search for lower states (first steps chosen on PET-OMat-S v1.0.0, corrected to them), in the DFT code (102 atoms): 93 s on 16 vCPUs (AMD EPYC).", "rev-vdW-DF2 points that relax a cluster, with the search for lower states (first steps chosen on PET-OMat-S v1.0.0, corrected to them), in the DFT code (102 atoms): 126 s on 16 vCPUs (AMD EPYC).", "HSE06+D3(BJ) single point of a cluster on its slab, with the search for lower states, in the DFT code, 2 runs (102 atoms): 2,472 to 3,122 s each on 32 vCPUs (AMD EPYC 9755, Intel Xeon).", "r²SCAN+rVV10 single points of a cluster lifted off its slab, with the search for lower states, in the DFT code, 2 runs (6 atoms): 30 to 35 s each on 8 vCPUs (AMD EPYC).", "PBEsol points that relax a cluster, with the search for lower states (first steps chosen on PET-MAD-S v1.6.0, corrected to them), in the DFT code (102 atoms): 86 s on 16 vCPUs (AMD EPYC).", "rev-vdW-DF2 points that relax a cluster, with the search for lower states (first steps chosen on PET-MAD-S v1.6.0, corrected to them), in the DFT code (102 atoms): 103 s on 16 vCPUs (AMD EPYC)."]}